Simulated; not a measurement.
{"material": "P-6m2 ZrTe(10-11) on P4/nmm LaOF(101)", "family": "metals on semiconductors and insulators", "design": {"substrate": "LaOF", "film": "ZrTe", "fit": 1}, "method": "One abrupt interface between two stoichiometric slabs in vacuum, at 0 K, with the film strained to the substrate. Indices are on the axes of each space group's standard setting. Each crystal was relaxed beforehand in r²SCAN+rVV10 in VASP. The learned potential PET-MAD ranked its faces and endings, and with D3 chose the arrangement, and but for magnetic metals and some other magnets set the film's thinning and inner displacements and each slab's far face, which DFT holds as they are. r²SCAN+rVV10 in our DFT code (PAW, 480 eV, dipole correction) relaxed up to 6 Å on each side of the interface, and the same atoms of each slab alone, for up to three pairs of endings. The values are those of the pair with the highest work of separation less the cost of its two cuts, which is the potential's less what the bare slabs gain in DFT. Band edges are those of the unstrained bulk crystals in HSE06, plus any spin–orbit shift from r²SCAN in VASP, lined up by the atoms' potentials in each slab's middle, and followed to the interface along any field there.", "check_against_measurements": {"summary": "The barriers were compared with published measurements on 249 pairs, whatever face was measured and with a pair's two barriers related by its measured gap, and were 0.45 eV off for electrons and 0.53 for holes (root mean square), with the largest misses on wide gaps. Their differences between two substrates under one metal beat predicting none, though for electrons only narrowly without the gaps of over 5 eV, but those between two metals on one substrate didn't: they were 0.44 eV off against 0.38, though 70% of those measured at 0.2 eV or more had the right sign. The works were compared with those of 62 pairs, mostly from liquid drops on ceramics or glass and then raised by 28% (the median by which the solid metals' calculated surface energies exceed their liquids' measured surface tensions), and were 0.76 J/m² too high on average, most of all on nitrides, SiC and diamond, and their differences were worse than predicting none (1.04 against 0.54 J/m²). The dipole is unchecked. Where two metals' barriers were calculated to differ by 0.65 eV or more, the measured difference was typically a third of that, so a ranking of metals is the calculation's, and may not hold in real contacts. The 25 electron barriers that were calculated at 0.6 eV or less, with 1.5 eV or more for holes, were 0.5 eV too low on average. About a fifth of the library was added after this comparison: most of its magnets, ordered alloys and semimetals, every crystal of over 24 atoms, and those with Pr, Nd or a noble gas. Eleven electron barriers with those metals, seven of them Cr's, were then 0.77 eV off, or 0.43 without Cr on BN, which was 2.2 eV too low. Three more were stopped unfinished.", "properties": {"electron barrier": {"bar": "missed, with an error in a change of substrate of 0.63 eV, against a bar of 0.40 and 1.31 for predicting no change", "least_change_taken_as_resolved": "0.65 eV"}, "hole barrier": {"bar": "missed, with an error in a change of substrate of 0.80 eV, against a bar of 0.40 and 1.71 for predicting no change", "least_change_taken_as_resolved": "0.8 eV"}}, "failed": {"a barrier's change between two metals on one substrate": "an error of 0.44 eV, against a bar of 0.40 and 0.38 for predicting no change", "work of separation": "an error in a change of 1.04 J/m², against a bar of 0.45 and 0.54 for predicting no change"}}, "known_limit": "Against measurements of liquid metals on crystals with a gap, this method's works of separation did worse than predicting no change. They are those of ideal, clean faces, and can be many times the measured ones, above all on diamond, SiC and nitrides.", "warnings": ["Nothing tests how far the two crystals would react in time, or whether this interface could be grown. Other faces, endings or oxygen contents can give very different values."], "caution": "Some of these results are doubtful; see the notes after them.", "substrate": {"formula": "LaOF", "space_group": "P4/nmm", "lattice_lengths_A": [4.059, 4.059, 5.797], "face": "(101)", "cells_in_the_ending": 1, "outer_planes_before_relaxing": "OF, La₂ at 0.8 Å, OF at 1.7 Å", "on_the_relaxed_bare_face": "each element's outermost atom lies at a depth of 0.0 Å for O, 0.0 Å for F and 0.7 Å for La", "hse06_gap_eV": 6.39, "r2scan_rvv10_gap_without_spin_orbit_coupling_eV": 5.02, "spin_orbit_coupling_included": true, "bare_ionisation_energy_eV": 6.68, "bare_electron_affinity_eV": 0.29}, "film": {"formula": "ZrTe", "space_group": "P-6m2", "lattice_lengths_A": [3.785, 3.785, 3.873], "face": "(10-11)", "cells_in_the_ending": 1, "outer_planes_before_relaxing": "Zr, Te at 0.4 Å, Zr at 2.5 Å, Te at 2.9 Å", "on_the_relaxed_bare_face": "each element's outermost atom lies at a depth of 0.0 Å for Te and 0.2 Å for Zr", "note": "The lattice lengths are the unstrained crystal's, and the bare levels the strained film's.", "bare_work_function_eV": 3.23}, "fit": "6 cells of ZrTe(10-11) on 4 of LaOF(101), with [11-2-3] along [1-2-1], in 114.9 Å² and 204 atoms; the film is strained by +0.3% and −0.6% in the plane and +0.2% along its normal", "values": {"electron_barrier_eV": 1.96, "hole_barrier_eV": 4.43, "work_of_separation_J_per_m2": 1.2, "shortest_distance_across_A": 2.03, "interface_dipole_eV": 0.98}, "standard_errors": {}, "definitions": {"electron_barrier_eV": "The substrate's conduction edge less the Fermi level.", "hole_barrier_eV": "The Fermi level less the substrate's valence edge.", "work_of_separation_J_per_m2": "The energy to part the interface into two relaxed slabs, with the film still strained.", "shortest_distance_across_A": "The shortest distance between an atom of the substrate and one of the film.", "interface_dipole_eV": "How far joining raises the film's levels against the substrate's, from where a common vacuum level puts them."}, "search": ["the learned potential PET-MAD, with D3's dispersion, relaxed 32 placings, and has a work of separation of 1.30 J/m² for this one", "LaOF ends, before relaxing and in one cell of its face, in OF, La₂ at 0.8 Å, OF at 1.7 Å", "ZrTe ends, before relaxing and in one cell of its face, in Zr, Te at 0.4 Å, Zr at 2.5 Å, Te at 2.9 Å"], "other_endings": [], "bonding": "shortest distance across 2.03 Å (Zr–O, the film's atom first); contacts within 1.17 times their covalent radii and 0.7 Å of both atoms' shortest: Zr–O 3.5 per nm² at 2.03–2.43 Å, Zr–F 1.7 per nm² at 2.25–2.33 Å, Te–La 7.0 per nm² at 3.38–3.94 Å", "structure": {"cell_A": [[8.117, 7.077, 0.0], [-8.117, 7.077, 0.0], [0.0, 0.0, 44.8]], "symbols": "O F La La O F O F La La O F O F La La O F O F La La O F O F La La O F O F La La O F O F La La O F O F La La O F O F La La O F O F La La O F O F La La O F O F La La O F O F La La O F O F La La O F O F La La O F O F La La O F O F La La O F O F La La O F O F La La O F O F La La O F O F La La O F O F La La O F O F La La O F O F La La O F Te Zr Te Zr Te Zr Te Zr Te Zr Te Zr Te Zr Te Zr Te Zr Te Zr Te Zr Te Zr Te Zr Te Zr Te Zr Te Zr Te Zr Te Zr Te Zr Te Zr Te Zr Te Zr Te Zr Te Zr Te Zr Te Zr Te Zr Te Zr Te Zr Te Zr", "substrate_atoms": 144, "positions_from_the_learned_potential_A": [[-2.03, 8.4, 6.93], [4.06, 4.91, 6.95], [-4.06, 7.43, 7.61], [-2.03, 10.6, 7.82], [-4.06, 9.58, 8.57], [6.09, 6.05, 8.6], [-2.03, 10.74, 10.19], [-4.06, 7.22, 10.17], [-4.06, 9.73, 10.92], [6.08, 5.86, 11.14], [4.06, 4.84, 11.87], [-2.03, 8.38, 11.87], [6.09, 6.01, 13.53], [-4.06, 9.54, 13.53], [4.06, 4.98, 14.25], [-2.03, 8.2, 14.48], [-4.06, 7.17, 15.2], [-2.03, 10.71, 15.2], [-2.03, 8.33, 16.86], [4.06, 4.8, 16.86], [-4.06, 7.31, 17.58], [-2.03, 10.53, 17.8], [-4.06, 9.5, 18.52], [6.09, 5.96, 18.52], [-2.03, 10.66, 20.18], [-4.06, 7.12, 20.18], [-4.07, 9.6, 20.88], [6.09, 5.76, 21.06], [4.01, 4.74, 21.87], [-2.06, 8.25, 21.91], [6.14, 5.98, 23.4], [-4.13, 9.16, 23.54], [4.08, 4.97, 24.18], [-2.03, 8.16, 24.45], [-3.96, 7.03, 25.36], [-2.09, 10.57, 24.5], [-6.09, 8.4, 6.93], [0.0, 4.91, 6.95], [0.0, 0.35, 7.61], [2.03, 3.52, 7.82], [0.0, 2.5, 8.57], [2.03, 6.05, 8.6], [2.03, 3.67, 10.19], [0.0, 0.15, 10.17], [-0.0, 2.65, 10.92], [2.03, 5.86, 11.14], [0.0, 4.84, 11.87], [-6.09, 8.38, 11.87], [2.03, 6.01, 13.53], [0.0, 2.47, 13.53], [0.0, 4.98, 14.25], [-6.09, 8.2, 14.48], [0.0, 0.09, 15.2], [2.03, 3.63, 15.2], [-6.09, 8.33, 16.86], [0.0, 4.8, 16.86], [0.0, 0.23, 17.58], [2.03, 3.45, 17.8], [0.0, 2.42, 18.52], [2.03, 5.96, 18.52], [2.03, 3.58, 20.18], [0.0, 0.05, 20.18], [0.01, 2.52, 20.86], [2.0, 5.74, 21.1], [-0.02, 4.68, 21.91], [-6.14, 8.28, 21.91], [1.83, 5.94, 23.57], [0.1, 2.33, 23.65], [0.04, 4.74, 24.26], [-6.12, 8.02, 24.67], [7.85, 6.95, 25.41], [2.36, 3.45, 25.25], [2.03, 8.4, 6.93], [0.0, 11.99, 6.95], [0.0, 7.43, 7.61], [2.03, 10.6, 7.82], [0.0, 9.58, 8.57], [-6.09, 6.05, 8.6], [2.03, 10.74, 10.19], [0.0, 7.22, 10.17], [-0.0, 9.73, 10.92], [-6.09, 5.86, 11.14], [0.0, 11.92, 11.87], [2.03, 8.38, 11.87], [-6.09, 6.01, 13.53], [-0.0, 9.54, 13.53], [0.0, 12.06, 14.25], [2.03, 8.2, 14.48], [0.0, 7.17, 15.2], [2.03, 10.71, 15.2], [2.03, 8.33, 16.86], [-0.0, 11.87, 16.86], [0.0, 7.31, 17.58], [2.03, 10.53, 17.8], [0.0, 9.5, 18.52], [-6.09, 5.96, 18.52], [2.03, 10.66, 20.18], [-0.0, 7.12, 20.18], [-0.0, 9.63, 20.85], [-6.09, 5.8, 21.11], [0.04, 11.82, 21.85], [2.06, 8.26, 21.77], [-6.1, 6.02, 23.6], [-0.02, 9.29, 23.4], [-0.05, 11.92, 24.18], [2.13, 8.23, 24.24], [0.6, 8.23, 26.06], [1.99, 10.61, 24.81], [6.09, 8.4, 6.93], [-4.05, 4.91, 6.95], [4.06, 7.43, 7.61], [-2.03, 3.52, 7.82], [4.06, 9.58, 8.57], [-2.03, 6.05, 8.6], [-2.03, 3.67, 10.19], [4.06, 7.22, 10.17], [4.06, 9.73, 10.92], [-2.03, 5.86, 11.14], [-4.06, 4.84, 11.87], [6.09, 8.38, 11.87], [-2.03, 6.01, 13.53], [4.06, 9.54, 13.53], [-4.06, 4.98, 14.25], [6.09, 8.2, 14.48], [4.06, 7.17, 15.2], [-2.03, 3.63, 15.2], [6.09, 8.33, 16.86], [-4.06, 4.8, 16.86], [4.06, 7.31, 17.58], [-2.03, 3.45, 17.8], [4.06, 9.5, 18.52], [-2.03, 5.96, 18.52], [-2.03, 3.58, 20.18], [4.06, 7.12, 20.18], [4.06, 9.65, 20.83], [-2.0, 5.76, 21.13], [-4.03, 4.84, 21.92], [6.11, 8.32, 21.83], [-1.87, 5.97, 23.67], [4.12, 9.58, 23.4], [-4.08, 4.89, 24.24], [6.02, 8.11, 24.31], [4.04, 7.2, 24.71], [-2.11, 3.46, 25.18], [0.67, 6.38, 37.87], [-1.94, 7.42, 37.12], [-2.16, 5.31, 35.2], [0.53, 6.31, 34.88], [-0.84, 7.82, 32.72], [-2.2, 5.28, 32.3], [-3.6, 6.77, 30.29], [-0.91, 7.76, 29.73], [-1.06, 5.77, 27.49], [-3.81, 6.86, 27.42], [4.73, 9.92, 37.87], [2.12, 10.95, 37.12], [1.9, 8.85, 35.2], [4.59, 9.84, 34.88], [-4.9, 4.28, 32.72], [1.86, 8.82, 32.3], [0.44, 10.31, 30.22], [3.16, 11.3, 29.74], [3.28, 9.27, 27.59], [0.47, 9.87, 27.38], [2.02, 2.84, 37.87], [-0.58, 3.88, 37.12], [-0.81, 1.77, 35.2], [1.88, 2.77, 34.88], [0.51, 4.28, 32.72], [-0.85, 1.74, 32.3], [-2.24, 3.25, 30.27], [0.43, 4.28, 29.72], [0.43, 2.25, 27.61], [-2.25, 3.17, 27.45], [6.08, 6.38, 37.87], [3.47, 7.42, 37.12], [3.25, 5.31, 35.2], [5.94, 6.31, 34.88], [4.57, 7.82, 32.72], [3.21, 5.28, 32.3], [1.83, 6.79, 30.28], [4.53, 7.78, 29.76], [4.49, 5.78, 27.57], [1.58, 6.91, 27.49], [-4.74, 6.38, 37.87], [-7.35, 7.42, 37.12], [0.55, 12.38, 35.2], [-4.88, 6.31, 34.88], [-6.25, 7.82, 32.72], [0.51, 12.36, 32.3], [7.24, 6.78, 30.25], [-6.3, 7.75, 29.71], [-6.38, 5.59, 27.55], [7.2, 6.79, 27.35], [-0.69, 9.92, 37.87], [-3.29, 10.95, 37.12], [-3.51, 8.85, 35.2], [-0.82, 9.84, 34.88], [-2.19, 11.35, 32.72], [-3.55, 8.82, 32.3], [3.14, 3.24, 30.27], [-2.3, 11.34, 29.76], [-2.36, 9.34, 27.61], [3.03, 3.29, 27.46]], "relaxed_positions_A": [[-2.03, 8.4, 6.93], [4.06, 4.91, 6.95], [-4.06, 7.43, 7.61], [-2.03, 10.6, 7.82], [-4.06, 9.58, 8.57], [6.09, 6.05, 8.6], [-2.03, 10.74, 10.19], [-4.06, 7.22, 10.17], [-4.06, 9.73, 10.92], [6.08, 5.86, 11.14], [4.06, 4.84, 11.87], [-2.03, 8.38, 11.87], [6.09, 6.01, 13.53], [-4.06, 9.54, 13.53], [4.06, 4.98, 14.25], [-2.03, 8.2, 14.48], [-4.06, 7.17, 15.2], [-2.03, 10.71, 15.2], [-2.03, 8.33, 16.86], [4.06, 4.8, 16.86], [-4.06, 7.31, 17.58], [-2.03, 10.53, 17.8], [-4.06, 9.5, 18.52], [6.09, 5.96, 18.52], [-2.03, 10.66, 20.18], [-4.06, 7.12, 20.18], [-4.07, 9.6, 20.94], [6.08, 5.77, 21.09], [4.02, 4.74, 21.88], [-2.06, 8.25, 21.87], [6.16, 5.98, 23.4], [-4.13, 9.07, 23.48], [4.07, 5.01, 24.22], [-2.03, 8.17, 24.52], [-4.02, 7.04, 25.41], [-2.09, 10.57, 24.52], [-6.09, 8.4, 6.93], [0.0, 4.91, 6.95], [0.0, 0.35, 7.61], [2.03, 3.52, 7.82], [0.0, 2.5, 8.57], [2.03, 6.05, 8.6], [2.03, 3.67, 10.19], [0.0, 0.15, 10.17], [-0.0, 2.65, 10.92], [2.03, 5.86, 11.14], [0.0, 4.84, 11.87], [-6.09, 8.38, 11.87], [2.03, 6.01, 13.53], [0.0, 2.47, 13.53], [0.0, 4.98, 14.25], [-6.09, 8.2, 14.48], [0.0, 0.09, 15.2], [2.03, 3.63, 15.2], [-6.09, 8.33, 16.86], [0.0, 4.8, 16.86], [0.0, 0.23, 17.58], [2.03, 3.45, 17.8], [0.0, 2.42, 18.52], [2.03, 5.96, 18.52], [2.03, 3.58, 20.18], [0.0, 0.05, 20.18], [0.01, 2.53, 20.89], [2.0, 5.75, 21.14], [-0.03, 4.67, 21.91], [-6.14, 8.28, 21.81], [1.83, 5.94, 23.51], [0.14, 2.32, 23.63], [0.07, 4.73, 24.32], [-6.14, 7.98, 24.73], [7.85, 6.96, 25.4], [2.42, 3.33, 25.21], [2.03, 8.4, 6.93], [0.0, 11.99, 6.95], [0.0, 7.43, 7.61], [2.03, 10.6, 7.82], [0.0, 9.58, 8.57], [-6.09, 6.05, 8.6], [2.03, 10.74, 10.19], [0.0, 7.22, 10.17], [-0.0, 9.73, 10.92], [-6.09, 5.86, 11.14], [0.0, 11.92, 11.87], [2.03, 8.38, 11.87], [-6.09, 6.01, 13.53], [0.0, 9.54, 13.53], [0.0, 12.06, 14.25], [2.03, 8.2, 14.48], [0.0, 7.17, 15.2], [2.03, 10.71, 15.2], [2.03, 8.33, 16.86], [0.0, 11.87, 16.86], [0.0, 7.31, 17.58], [2.03, 10.53, 17.8], [0.0, 9.5, 18.52], [-6.09, 5.96, 18.52], [2.03, 10.66, 20.18], [0.0, 7.12, 20.18], [-0.0, 9.63, 20.89], [-6.08, 5.81, 21.15], [0.04, 11.82, 21.85], [2.07, 8.27, 21.79], [-6.11, 6.06, 23.57], [-0.05, 9.24, 23.36], [-0.05, 11.92, 24.19], [2.1, 8.21, 24.32], [0.31, 8.26, 25.97], [1.99, 10.61, 24.61], [6.09, 8.4, 6.93], [-4.05, 4.91, 6.95], [4.06, 7.43, 7.61], [-2.03, 3.52, 7.82], [4.06, 9.58, 8.57], [-2.03, 6.05, 8.6], [-2.03, 3.67, 10.19], [4.06, 7.22, 10.17], [4.06, 9.73, 10.92], [-2.03, 5.86, 11.14], [-4.06, 4.84, 11.87], [6.09, 8.38, 11.87], [-2.03, 6.01, 13.53], [4.06, 9.54, 13.53], [-4.06, 4.98, 14.25], [6.09, 8.2, 14.48], [4.06, 7.17, 15.2], [-2.03, 3.63, 15.2], [6.09, 8.33, 16.86], [-4.06, 4.8, 16.86], [4.06, 7.31, 17.58], [-2.03, 3.45, 17.8], [4.06, 9.5, 18.52], [-2.03, 5.96, 18.52], [-2.03, 3.58, 20.18], [4.06, 7.12, 20.18], [4.06, 9.66, 20.88], [-1.99, 5.78, 21.18], [-4.03, 4.84, 21.9], [6.11, 8.32, 21.79], [-1.85, 6.0, 23.68], [4.13, 9.58, 23.39], [-4.07, 4.87, 24.28], [6.04, 8.14, 24.31], [4.06, 7.22, 24.66], [-2.08, 3.45, 25.12], [0.43, 6.39, 37.89], [-2.17, 7.43, 37.14], [-2.4, 5.32, 35.21], [0.3, 6.32, 34.9], [-1.07, 7.83, 32.74], [-2.43, 5.29, 32.32], [-3.85, 6.77, 30.29], [-1.17, 7.8, 29.77], [-1.14, 5.8, 27.54], [-3.89, 6.59, 27.42], [4.49, 9.92, 37.89], [1.89, 10.96, 37.14], [1.66, 8.86, 35.21], [4.35, 9.85, 34.9], [-5.13, 4.29, 32.74], [1.63, 8.83, 32.32], [0.22, 10.32, 30.24], [2.95, 11.26, 29.78], [3.09, 9.25, 27.52], [0.21, 9.72, 27.38], [1.79, 2.85, 37.89], [-0.82, 3.89, 37.14], [-1.04, 1.78, 35.21], [1.65, 2.78, 34.9], [0.28, 4.29, 32.74], [-1.08, 1.75, 32.32], [-2.44, 3.26, 30.26], [0.24, 4.31, 29.79], [0.2, 2.35, 27.61], [-2.49, 3.31, 27.41], [5.84, 6.39, 37.89], [3.24, 7.43, 37.14], [3.02, 5.32, 35.21], [5.71, 6.32, 34.9], [4.34, 7.83, 32.74], [2.98, 5.29, 32.32], [1.61, 6.82, 30.3], [4.31, 7.8, 29.78], [4.43, 5.88, 27.58], [1.51, 6.81, 27.51], [-4.98, 6.39, 37.89], [-7.58, 7.43, 37.14], [0.31, 12.39, 35.21], [-5.12, 6.32, 34.9], [-6.48, 7.83, 32.74], [0.27, 12.37, 32.32], [7.02, 6.79, 30.25], [-6.55, 7.74, 29.69], [-6.54, 5.51, 27.56], [7.11, 6.85, 27.35], [-0.92, 9.92, 37.89], [-3.52, 10.96, 37.14], [-3.75, 8.86, 35.21], [-1.06, 9.85, 34.9], [-2.43, 11.36, 32.74], [-3.79, 8.83, 32.32], [2.93, 3.25, 30.25], [-2.51, 11.37, 29.78], [-2.68, 9.33, 27.62], [2.68, 3.68, 27.42]], "largest_force_eV_per_A": 0.074}, "notes_on_the_results": {"warnings": ["The joined cell has rearranged, moving an atom of O in LaOF by 1.5 Å, and another search could end elsewhere."]}, "run_times": ["structure search with the learned potential PET-MAD and D3 (204 atoms): 440 s on 16 vCPUs (AMD EPYC).", "r²SCAN+rVV10 potentials and edges of a bulk crystal in our DFT code (6 atoms): 4 s on 16 vCPUs (AMD EPYC).", "HSE06 band edges of a bulk crystal in our DFT code (6 atoms): 8 s on 16 vCPUs (AMD EPYC).", "r²SCAN+rVV10 relaxation of a slab in our DFT code, 3 runs (60 to 204 atoms): 62 to 3,208 s each on 16 vCPUs (Intel Xeon).", "r²SCAN+rVV10 single point of a slab in our DFT code (204 atoms): 450 s on 60 vCPUs (Intel Xeon).", "r²SCAN+rVV10 single point of a slab in our DFT code, 2 runs (60 to 144 atoms): 48 to 337 s each on 16 vCPUs (Intel Xeon)."]}